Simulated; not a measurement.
{"formula": "AcBO3", "space_group": "Pnma", "property": "effective masses", "method": {"name": "r²SCAN without spin–orbit coupling or phonons, as the bare bands' conductivity masses, averaged over each edge's carriers at 300 K", "program": "The DFT code and BoltzTraP2 26.3.1", "known_error": "In our tests against HSE06 with spin–orbit coupling, r²SCAN's mean masses were 8% off for the electrons of 12 semiconductors and 13% off for the holes of nine, which were mostly too light."}, "notes": ["A carrier's mass is the harmonic mean over directions.", "The distance to the next band is the least at one k-point, among the states within 0.1 eV of the edge.", "Spin–orbit coupling on its heavy atoms can change the masses markedly.", "The remaining notes are on the crystal's structure and ground state.", "The gap in r²SCAN is typically 20 to 30% too narrow, by our tests."], "values": {"electron_mass_mₑ": 0.48, "electron_masses_by_direction_mₑ": {"along a": 0.35, "along b": 0.52, "along c": 0.66}, "electron_density_of_states_mass_mₑ": 0.48, "effective_density_of_conduction_states_at_300_K_per_cm3": 8.2e+18, "conduction_bottom_at": "Γ", "distance_to_the_next_conduction_band_eV": 0.23, "hole_mass_mₑ": 2.6, "hole_masses_by_direction_mₑ": {"along b": 1.1, "along c": 5.8, "along a": 17}, "hole_density_of_states_mass_mₑ": 5.5, "effective_density_of_valence_states_at_300_K_per_cm3": 3.2e+20, "valence_top_at": "Γ", "distance_to_the_next_valence_band_eV": 0.0}, "structure": {"cell": {"a": 6.106, "b": 5.215, "c": 8.501}, "sites": [["Ac", "4c", 0.2443, 0.25, 0.0842], ["B", "4c", 0.0824, 0.25, 0.7406], ["O", "4c", 0.0951, 0.25, 0.5793], ["O", "8d", 0.0856, 0.022, 0.8223]], "relaxed_in": "r²SCAN", "starting_structure": "a guess, made by putting other elements into another crystal's structure, and relaxing or resizing it with learned potentials"}, "ground_state": {"method": "r²SCAN", "program": "dft", "energy_above_hull_meV_per_atom": 0, "magnetic_order": "none"}, "run_times": {"this_property": ["r²SCAN single point with band energies, 6 runs (20 atoms, 36 k-points): from 5 s (bands at 45 k-points) to 70 s (bands at 320 k-points) on 16 vCPUs, summing to 3.3 min.", "BoltzTraP2, band interpolation and Boltzmann transport (20 atoms, 7 bands, 482 irreducible k-points): 17 s on 4 vCPUs (AMD EPYC).", "Together these used 54 vCPU-minutes."]}}